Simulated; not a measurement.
{"material": "Fm-3m HfN(100) on I-42d SiO₂(110)", "family": "metals on semiconductors and insulators", "design": {"substrate": "SiO2 I-42d", "film": "HfN", "fit": 1}, "method": "One abrupt interface between two stoichiometric slabs in vacuum, at 0 K, with the film strained to the substrate. Indices are on the axes of each space group's standard setting. Each crystal was relaxed beforehand in r²SCAN+rVV10 in VASP. The learned potential PET-MAD ranked its faces and endings, and with D3 chose the arrangement, and but for magnetic metals and some other magnets set the film's thinning and inner displacements and each slab's far face, which DFT holds as they are. r²SCAN+rVV10 in our DFT code (PAW, 480 eV, dipole correction) relaxed up to 6 Å on each side of the interface, and the same atoms of each slab alone, for up to three pairs of endings. The values are those of the pair with the highest work of separation less the cost of its two cuts, which is the potential's less what the bare slabs gain in DFT. Band edges are those of the unstrained bulk crystals in HSE06, plus any spin–orbit shift from r²SCAN in VASP, lined up by the atoms' potentials in each slab's middle, and followed to the interface along any field there.", "check_against_measurements": {"summary": "The barriers were compared with published measurements on 249 pairs, whatever face was measured and with a pair's two barriers related by its measured gap, and were 0.45 eV off for electrons and 0.53 for holes (root mean square), with the largest misses on wide gaps. Their differences between two substrates under one metal beat predicting none, though for electrons only narrowly without the gaps of over 5 eV, but those between two metals on one substrate didn't: they were 0.44 eV off against 0.38, though 70% of those measured at 0.2 eV or more had the right sign. The works were compared with those of 62 pairs, mostly from liquid drops on ceramics or glass and then raised by 28% (the median by which the solid metals' calculated surface energies exceed their liquids' measured surface tensions), and were 0.76 J/m² too high on average, most of all on nitrides, SiC and diamond, and their differences were worse than predicting none (1.04 against 0.54 J/m²). The dipole is unchecked. Where two metals' barriers were calculated to differ by 0.65 eV or more, the measured difference was typically a third of that, so a ranking of metals is the calculation's, and may not hold in real contacts. The 25 electron barriers that were calculated at 0.6 eV or less, with 1.5 eV or more for holes, were 0.5 eV too low on average. About a fifth of the library was added after this comparison: most of its magnets, ordered alloys and semimetals, every crystal of over 24 atoms, and those with Pr, Nd or a noble gas. Eleven electron barriers with those metals, seven of them Cr's, were then 0.77 eV off, or 0.43 without Cr on BN, which was 2.2 eV too low. Three more were stopped unfinished.", "properties": {"electron barrier": {"bar": "missed, with an error in a change of substrate of 0.63 eV, against a bar of 0.40 and 1.31 for predicting no change", "least_change_taken_as_resolved": "0.65 eV"}, "hole barrier": {"bar": "missed, with an error in a change of substrate of 0.80 eV, against a bar of 0.40 and 1.71 for predicting no change", "least_change_taken_as_resolved": "0.8 eV"}}, "failed": {"a barrier's change between two metals on one substrate": "an error of 0.44 eV, against a bar of 0.40 and 0.38 for predicting no change", "work of separation": "an error in a change of 1.04 J/m², against a bar of 0.45 and 0.54 for predicting no change"}}, "known_limit": "Against measurements of liquid metals on crystals with a gap, this method's works of separation did worse than predicting no change. They are those of ideal, clean faces, and can be many times the measured ones, above all on diamond, SiC and nitrides. Our DFT code often warns that a k-mesh, which is shifted off Γ, lacks the crystal's symmetry. For 107 bulk crystals with that warning, the HSE06 gaps were within 0.1 eV of VASP's. Its effect on the slabs is untested.", "warnings": ["Nothing tests how far the two crystals would react in time, or whether this interface could be grown. Other faces, endings or oxygen contents can give very different values."], "caution": "Some of these results are doubtful; see the notes after them.", "substrate": {"formula": "SiO2", "space_group": "I-42d", "lattice_lengths_A": [4.886, 4.886, 7.298], "face": "(110)", "cells_in_the_ending": 1, "outer_planes_before_relaxing": "O, Si at 0.5 Å, O at 1.0 Å, O at 1.7 Å", "on_the_relaxed_bare_face": "each element's outermost atom lies at a depth of 0.0 Å for O and 1.2 Å for Si", "hse06_gap_eV": 7.83, "r2scan_rvv10_gap_without_spin_orbit_coupling_eV": 6.53, "spin_orbit_coupling_included": false, "bare_ionisation_energy_eV": 9.66, "bare_electron_affinity_eV": 1.83}, "film": {"formula": "HfN", "space_group": "Fm-3m", "lattice_lengths_A": [4.514, 4.514, 4.514], "face": "(100)", "cells_in_the_ending": 1, "outer_planes_before_relaxing": "HfN, HfN at 2.3 Å", "on_the_relaxed_bare_face": "each element's outermost atom lies at a depth of 0.0 Å for N and 0.1 Å for Hf", "note": "The lattice lengths are the unstrained crystal's, and the bare levels the strained film's.", "bare_work_function_eV": 2.2}, "fit": "5 cells of HfN(100) on 2 of SiO₂(110), with [031] along [1-10], in 50.4 Å² and 126 atoms; the film is strained by +2.2% and −3.2% in the plane and +0.4% along its normal", "values": {"electron_barrier_eV": 2.21, "hole_barrier_eV": 5.62, "work_of_separation_J_per_m2": 1.25, "shortest_distance_across_A": 2.0, "interface_dipole_eV": -1.84}, "standard_errors": {}, "definitions": {"electron_barrier_eV": "The substrate's conduction edge less the Fermi level.", "hole_barrier_eV": "The Fermi level less the substrate's valence edge.", "work_of_separation_J_per_m2": "The energy to part the interface into two relaxed slabs, with the film still strained.", "shortest_distance_across_A": "The shortest distance between an atom of the substrate and one of the film.", "interface_dipole_eV": "How far joining raises the film's levels against the substrate's, from where a common vacuum level puts them."}, "search": ["the learned potential PET-MAD, with D3's dispersion, relaxed 32 placings, and has a work of separation of 1.19 J/m² for this one", "SiO₂ ends, before relaxing and in one cell of its face, in O, Si at 0.5 Å, O at 1.0 Å, O at 1.7 Å", "HfN ends, before relaxing and in one cell of its face, in HfN, HfN at 2.3 Å"], "other_endings": [], "bonding": "shortest distance across 2.00 Å (Hf–O, the film's atom first); contacts within 1.17 times their covalent radii and 0.7 Å of both atoms' shortest: Hf–O 4.0 per nm² at 2.00 Å, Hf–Si 2.0 per nm² at 2.74 Å", "structure": {"cell_A": [[4.75, 5.017, 0.0], [-5.3, 5.017, 0.0], [0.0, 0.0, 46.08]], "symbols": "O Si O O Si O O Si O O Si O O Si O O Si O O Si O O Si O O Si O O Si O O Si O O Si O O Si O O Si O O Si O O Si O O Si O O Si O O Si O O Si O O Si O O Si O Hf N Hf N Hf N Hf N Hf N Hf N Hf N Hf N Hf N Hf N Hf N Hf N Hf N Hf N Hf N Hf N Hf N Hf N Hf N Hf N Hf N Hf N Hf N Hf N Hf N Hf N Hf N Hf N Hf N Hf N", "substrate_atoms": 66, "positions_from_the_learned_potential_A": [[0.73, 2.08, 6.92], [1.91, 2.48, 7.77], [2.5, 3.94, 8.05], [-2.57, 6.5, 8.74], [-2.77, 4.99, 9.26], [0.75, 4.74, 9.79], [3.26, 4.74, 10.49], [-5.29, 5.02, 11.02], [0.19, 1.53, 11.5], [0.05, 4.03, 12.26], [-0.14, 2.51, 12.75], [-1.92, 7.26, 13.24], [0.86, 2.24, 13.98], [2.38, 2.51, 14.47], [2.56, 4.03, 14.96], [-2.6, 6.54, 15.71], [-2.79, 5.02, 16.2], [0.73, 4.75, 16.69], [3.24, 4.75, 17.44], [-5.3, 5.02, 17.93], [0.19, 1.53, 18.42], [0.05, 4.03, 19.16], [-0.14, 2.51, 19.66], [-1.9, 7.1, 20.14], [0.86, 2.18, 20.89], [-2.91, 7.46, 21.32], [2.64, 4.02, 21.62], [-2.62, 6.6, 22.67], [-2.68, 5.12, 23.32], [0.78, 4.52, 23.35], [3.36, 4.62, 24.04], [4.6, 4.89, 25.0], [0.13, 3.26, 25.59], [0.45, 7.1, 6.92], [1.63, 7.49, 7.77], [-2.53, 3.94, 8.05], [2.46, 6.5, 8.74], [2.25, 4.99, 9.26], [-4.27, 4.74, 9.79], [-1.76, 4.74, 10.49], [-0.26, 5.02, 11.02], [-0.09, 6.55, 11.5], [-0.22, 9.05, 12.26], [-0.41, 7.53, 12.75], [-1.65, 2.24, 13.24], [0.59, 7.26, 13.98], [-2.65, 2.51, 14.47], [-2.46, 4.03, 14.96], [2.43, 6.54, 15.71], [2.24, 5.02, 16.2], [-4.3, 4.75, 16.69], [-1.79, 4.75, 17.44], [-0.27, 5.02, 17.93], [-0.09, 6.54, 18.42], [-0.22, 9.05, 19.16], [-0.41, 7.53, 19.66], [-1.65, 2.37, 20.21], [0.58, 7.34, 20.93], [-2.67, 2.57, 21.44], [-2.53, 4.03, 22.15], [2.41, 6.5, 22.59], [2.27, 4.94, 22.88], [-4.11, 4.94, 24.11], [-1.55, 4.98, 24.48], [0.03, 4.65, 24.77], [0.75, 5.84, 25.6], [-3.89, 5.98, 38.95], [0.3, 2.97, 39.16], [0.29, 2.97, 36.79], [-3.89, 5.98, 36.81], [-3.89, 5.98, 34.54], [0.29, 2.97, 34.54], [0.29, 2.97, 32.27], [-3.89, 5.98, 32.31], [-3.92, 6.0, 30.04], [0.29, 2.97, 29.94], [0.29, 2.95, 27.54], [-3.87, 5.99, 27.73], [-0.82, 4.98, 38.95], [-1.93, 6.99, 39.16], [-1.94, 6.99, 36.79], [-0.82, 4.98, 36.81], [-0.82, 4.98, 34.54], [-1.94, 6.99, 34.54], [-1.94, 6.99, 32.25], [-0.82, 4.98, 32.31], [-0.79, 4.97, 30.05], [-1.94, 6.98, 29.98], [-1.93, 6.98, 27.87], [-0.85, 4.98, 27.83], [0.02, 7.99, 38.95], [4.21, 4.98, 39.16], [4.2, 4.98, 36.79], [0.02, 7.99, 36.81], [0.02, 7.99, 34.54], [4.2, 4.98, 34.54], [4.2, 4.98, 32.26], [0.02, 7.99, 32.31], [0.02, 7.99, 30.05], [4.2, 4.98, 29.96], [4.23, 4.95, 27.73], [0.03, 7.97, 27.75], [-1.66, 1.97, 38.95], [-2.77, 3.98, 39.16], [-2.78, 3.98, 36.79], [-1.66, 1.97, 36.81], [-1.66, 1.97, 34.54], [-2.78, 3.98, 34.54], [-2.78, 3.97, 32.26], [-1.66, 1.97, 32.3], [-1.66, 1.95, 30.02], [-2.77, 3.97, 29.98], [-2.78, 3.99, 27.87], [-1.69, 1.98, 27.77], [2.25, 3.98, 38.95], [1.14, 5.98, 39.16], [1.13, 5.98, 36.79], [2.25, 3.97, 36.81], [2.25, 3.98, 34.54], [1.13, 5.98, 34.54], [1.14, 5.98, 32.28], [2.25, 3.98, 32.3], [2.23, 3.99, 30.02], [1.14, 5.98, 29.95], [1.1, 6.01, 27.55], [2.24, 3.97, 27.77]], "relaxed_positions_A": [[0.73, 2.08, 6.92], [1.91, 2.48, 7.77], [2.5, 3.94, 8.05], [-2.57, 6.5, 8.74], [-2.77, 4.99, 9.26], [0.75, 4.74, 9.79], [3.26, 4.74, 10.49], [-5.29, 5.02, 11.02], [0.19, 1.53, 11.5], [0.05, 4.03, 12.26], [-0.14, 2.51, 12.75], [-1.92, 7.26, 13.24], [0.86, 2.24, 13.98], [2.38, 2.51, 14.47], [2.56, 4.03, 14.96], [-2.6, 6.54, 15.71], [-2.79, 5.02, 16.2], [0.73, 4.75, 16.69], [3.24, 4.75, 17.44], [-5.3, 5.02, 17.93], [0.19, 1.53, 18.42], [0.05, 4.03, 19.16], [-0.14, 2.51, 19.66], [-1.91, 7.12, 20.11], [0.87, 2.18, 20.87], [-2.9, 7.48, 21.32], [2.65, 4.03, 21.62], [-2.6, 6.59, 22.64], [-2.69, 5.12, 23.31], [0.77, 4.53, 23.31], [3.33, 4.6, 24.08], [4.61, 4.91, 25.01], [0.13, 3.24, 25.55], [0.45, 7.1, 6.92], [1.63, 7.49, 7.77], [-2.53, 3.94, 8.05], [2.46, 6.5, 8.74], [2.25, 4.99, 9.26], [-4.27, 4.74, 9.79], [-1.76, 4.74, 10.49], [-0.26, 5.02, 11.02], [-0.09, 6.55, 11.5], [-0.22, 9.05, 12.26], [-0.41, 7.53, 12.75], [-1.65, 2.24, 13.24], [0.59, 7.26, 13.98], [-2.65, 2.51, 14.47], [-2.46, 4.03, 14.96], [2.43, 6.54, 15.71], [2.24, 5.02, 16.2], [-4.3, 4.75, 16.69], [-1.79, 4.75, 17.44], [-0.27, 5.02, 17.93], [-0.09, 6.54, 18.42], [-0.22, 9.05, 19.16], [-0.41, 7.53, 19.66], [-1.65, 2.36, 20.2], [0.58, 7.32, 20.91], [-2.66, 2.57, 21.45], [-2.54, 4.03, 22.13], [2.43, 6.5, 22.58], [2.27, 4.93, 22.91], [-4.13, 4.97, 24.05], [-1.56, 4.97, 24.46], [0.03, 4.65, 24.76], [0.73, 5.85, 25.57], [-3.9, 5.96, 38.93], [0.28, 2.95, 39.14], [0.28, 2.95, 36.77], [-3.9, 5.96, 36.78], [-3.9, 5.96, 34.51], [0.28, 2.95, 34.51], [0.28, 2.96, 32.23], [-3.9, 5.96, 32.29], [-3.93, 5.98, 30.02], [0.28, 2.95, 29.89], [0.28, 2.92, 27.52], [-3.87, 5.97, 27.72], [-0.83, 4.95, 38.93], [-1.95, 6.96, 39.14], [-1.95, 6.96, 36.77], [-0.83, 4.95, 36.78], [-0.83, 4.96, 34.51], [-1.95, 6.96, 34.51], [-1.94, 6.96, 32.21], [-0.83, 4.95, 32.3], [-0.8, 4.94, 30.03], [-1.95, 6.96, 29.92], [-1.94, 6.97, 27.82], [-0.86, 4.96, 27.81], [0.01, 7.97, 38.93], [4.19, 4.95, 39.14], [4.19, 4.95, 36.77], [0.01, 7.96, 36.78], [0.01, 7.97, 34.51], [4.19, 4.96, 34.51], [4.19, 4.96, 32.21], [0.01, 7.96, 32.3], [0.01, 7.98, 30.02], [4.18, 4.94, 29.96], [4.21, 4.95, 27.73], [0.03, 7.93, 27.77], [-1.67, 1.94, 38.93], [-2.79, 3.95, 39.14], [-2.79, 3.95, 36.77], [-1.67, 1.94, 36.78], [-1.67, 1.94, 34.51], [-2.79, 3.95, 34.51], [-2.79, 3.95, 32.21], [-1.68, 1.95, 32.28], [-1.66, 1.91, 29.99], [-2.78, 3.96, 29.93], [-2.79, 3.95, 27.83], [-1.71, 1.96, 27.75], [2.24, 3.95, 38.93], [1.12, 5.96, 39.14], [1.12, 5.96, 36.77], [2.24, 3.95, 36.78], [2.24, 3.95, 34.51], [1.12, 5.96, 34.51], [1.13, 5.94, 32.24], [2.24, 3.95, 32.29], [2.22, 3.97, 30.01], [1.12, 5.96, 29.91], [1.1, 5.97, 27.54], [2.24, 3.95, 27.74]], "largest_force_eV_per_A": 0.06}, "notes_on_the_results": {"warnings": ["The joined cell has rearranged, moving an atom of O in SiO₂ by 1.7 Å, and another search could end elsewhere.", "Alone, the slab of SiO₂ has rearranged, moving an atom of O by 2.7 Å. Its bare levels are that slab's, and the work is measured against it."]}, "run_times": ["structure search with the learned potential PET-MAD and D3 (126 atoms): 338 s on 16 vCPUs (AMD EPYC).", "r²SCAN+rVV10 potentials and edges of a bulk crystal in our DFT code (6 atoms): 6 s on 16 vCPUs (AMD EPYC).", "HSE06 band edges of a bulk crystal in our DFT code (6 atoms): 8 s on 16 vCPUs (AMD EPYC).", "r²SCAN+rVV10 relaxation of a slab in our DFT code, 3 runs (60 to 126 atoms): 30 to 329 s each on 16 vCPUs (AMD EPYC).", "r²SCAN+rVV10 single point of a slab in our DFT code, 3 runs (60 to 126 atoms): 69 to 366 s each on 16 vCPUs (AMD EPYC)."]}